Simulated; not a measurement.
{"series": "Selective deposition: Ru(C₆H₆)(chd) [(benzene)(1,3-cyclohexadiene)ruthenium] on a layer of each inhibitor on amorphous Si₃N₄ with 4.3 NH₂ and 4.3 NH per nm²", "what_changes": "the inhibitor", "about": "These values are gathered from the members' own records, and the series may have further members that aren't given here. A pair of members is compared in the methods that have both. The methods disagree on it if two put it in opposite orders, each by more than any stated margin, and it's otherwise too close to tell if one is within that margin. Signs are counted likewise. A percentage is null where the mean size is within the margin. Agreement between methods doesn't show that they're right.", "quantities": [{"quantity": "the whole precursor's adsorption energy on the full layer, in eV", "methods_and_checks": ["Plane-wave PAW DFT on slabs in the DFT code. Learned potentials proposed the structures, r²SCAN+rVV10 converged them, and any other method is a single point on those. Energies have no zero-point terms. Each member has the fastest of its searched reactions, by transition-state theory at 250 °C and 10 Pa, so the sort can change along the series. A product can fall back until its by-product leaves, or until a further step uses it up, which is assumed to take a second. An H atom that splits off an arriving molecule on a metal is assumed not to return. The layer is one packing in a small periodic cell, on an ideal slab, and a missing molecule repeats in every cell. A real layer has a range of gaps, and boundaries and dirt, and can spread aside to make room. A co-reactant can also change it, as by hydrolysing a silane's remaining ligands. So these numbers don't say whether a real film grows. No barrier in a layer has been checked against a measurement. Forty cases on layers were searched again, from another seed and with twice the effort. In r²SCAN+rVV10, 76 bound states moved by 0.06 eV on average (5% of the binding), and three were lower by 0.2 to 0.9 eV. 126 reactions' tops moved by 0.15 eV (13% of their mean distance from the gas's level): 12 were lower by 0.2 to 1.3 eV, and 14 higher by 0.2 to 1.0. So the fastest rate at 250 °C moved over a hundredfold on 17 of 75 faces. Both searches share their potentials and their rules for sites, and can miss the same path. These are calculated steps on ideal slabs, and no forecast of whether or where a film grows, even where the methods agree. A rule that we built on such steps called 22 of 50 published cases of selective deposition rightly (44%), where always saying “no selectivity” gets 25."], "members": [{"member": "AcOH [acetic acid]", "r²SCAN+rVV10": -0.81, "rev-vdW-DF2": -0.71, "optB88-vdW": -1.02, "HSE06-D3(BJ)": -0.85}]}, {"quantity": "the energy of the fastest reaction's top on the full layer, from the reactants, in eV", "methods_and_checks": ["Plane-wave PAW DFT on slabs in the DFT code. Learned potentials proposed the structures, r²SCAN+rVV10 converged them, and any other method is a single point on those. Energies have no zero-point terms. Each member has the fastest of its searched reactions, by transition-state theory at 250 °C and 10 Pa, so the sort can change along the series. A product can fall back until its by-product leaves, or until a further step uses it up, which is assumed to take a second. An H atom that splits off an arriving molecule on a metal is assumed not to return. The layer is one packing in a small periodic cell, on an ideal slab, and a missing molecule repeats in every cell. A real layer has a range of gaps, and boundaries and dirt, and can spread aside to make room. A co-reactant can also change it, as by hydrolysing a silane's remaining ligands. So these numbers don't say whether a real film grows. No barrier in a layer has been checked against a measurement. Forty cases on layers were searched again, from another seed and with twice the effort. In r²SCAN+rVV10, 76 bound states moved by 0.06 eV on average (5% of the binding), and three were lower by 0.2 to 0.9 eV. 126 reactions' tops moved by 0.15 eV (13% of their mean distance from the gas's level): 12 were lower by 0.2 to 1.3 eV, and 14 higher by 0.2 to 1.0. So the fastest rate at 250 °C moved over a hundredfold on 17 of 75 faces. Both searches share their potentials and their rules for sites, and can miss the same path. These are calculated steps on ideal slabs, and no forecast of whether or where a film grows, even where the methods agree. A rule that we built on such steps called 22 of 50 published cases of selective deposition rightly (44%), where always saying “no selectivity” gets 25."], "members": [{"member": "AcOH [acetic acid]", "note": "N–H* + Ru(C₆H₆)(chd) → N–Ru(C₆H₆)(chd·H)*.", "r²SCAN+rVV10": 1.29, "rev-vdW-DF2": 1.44, "optB88-vdW": 0.99, "HSE06-D3(BJ)": 1.49}]}, {"quantity": "the whole precursor's adsorption energy on the layer with one molecule missing, in eV", "methods_and_checks": ["Plane-wave PAW DFT on slabs in the DFT code. Learned potentials proposed the structures, r²SCAN+rVV10 converged them, and any other method is a single point on those. Energies have no zero-point terms. Each member has the fastest of its searched reactions, by transition-state theory at 250 °C and 10 Pa, so the sort can change along the series. A product can fall back until its by-product leaves, or until a further step uses it up, which is assumed to take a second. An H atom that splits off an arriving molecule on a metal is assumed not to return. The layer is one packing in a small periodic cell, on an ideal slab, and a missing molecule repeats in every cell. A real layer has a range of gaps, and boundaries and dirt, and can spread aside to make room. A co-reactant can also change it, as by hydrolysing a silane's remaining ligands. So these numbers don't say whether a real film grows. No barrier in a layer has been checked against a measurement. Forty cases on layers were searched again, from another seed and with twice the effort. In r²SCAN+rVV10, 76 bound states moved by 0.06 eV on average (5% of the binding), and three were lower by 0.2 to 0.9 eV. 126 reactions' tops moved by 0.15 eV (13% of their mean distance from the gas's level): 12 were lower by 0.2 to 1.3 eV, and 14 higher by 0.2 to 1.0. So the fastest rate at 250 °C moved over a hundredfold on 17 of 75 faces. Both searches share their potentials and their rules for sites, and can miss the same path. These are calculated steps on ideal slabs, and no forecast of whether or where a film grows, even where the methods agree. A rule that we built on such steps called 22 of 50 published cases of selective deposition rightly (44%), where always saying “no selectivity” gets 25."], "members": [{"member": "AcOH [acetic acid]", "r²SCAN+rVV10": -0.87, "rev-vdW-DF2": -0.72, "optB88-vdW": -1.04, "HSE06-D3(BJ)": -0.85}]}, {"quantity": "the energy of the fastest reaction's top on the layer with one molecule missing, from the reactants, in eV", "methods_and_checks": ["Plane-wave PAW DFT on slabs in the DFT code. Learned potentials proposed the structures, r²SCAN+rVV10 converged them, and any other method is a single point on those. Energies have no zero-point terms. Each member has the fastest of its searched reactions, by transition-state theory at 250 °C and 10 Pa, so the sort can change along the series. A product can fall back until its by-product leaves, or until a further step uses it up, which is assumed to take a second. An H atom that splits off an arriving molecule on a metal is assumed not to return. The layer is one packing in a small periodic cell, on an ideal slab, and a missing molecule repeats in every cell. A real layer has a range of gaps, and boundaries and dirt, and can spread aside to make room. A co-reactant can also change it, as by hydrolysing a silane's remaining ligands. So these numbers don't say whether a real film grows. No barrier in a layer has been checked against a measurement. Forty cases on layers were searched again, from another seed and with twice the effort. In r²SCAN+rVV10, 76 bound states moved by 0.06 eV on average (5% of the binding), and three were lower by 0.2 to 0.9 eV. 126 reactions' tops moved by 0.15 eV (13% of their mean distance from the gas's level): 12 were lower by 0.2 to 1.3 eV, and 14 higher by 0.2 to 1.0. So the fastest rate at 250 °C moved over a hundredfold on 17 of 75 faces. Both searches share their potentials and their rules for sites, and can miss the same path. These are calculated steps on ideal slabs, and no forecast of whether or where a film grows, even where the methods agree. A rule that we built on such steps called 22 of 50 published cases of selective deposition rightly (44%), where always saying “no selectivity” gets 25."], "members": [{"member": "AcOH [acetic acid]", "note": "N–H* + Ru(C₆H₆)(chd) → N–Ru(C₆H₆)(chd·H)*.", "r²SCAN+rVV10": 1.2, "rev-vdW-DF2": 1.34, "optB88-vdW": 0.88, "HSE06-D3(BJ)": 1.4}]}]}